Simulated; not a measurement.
{"material": "I4₁/amd YSi₂(001) on R-3m CuInO₂(11-20)", "family": "metals on semiconductors and insulators", "design": {"substrate": "CuInO2", "film": "YSi2", "fit": 1}, "method": "One abrupt interface between two stoichiometric slabs in vacuum, at 0 K, with the film strained to the substrate. Indices are on the axes of each space group's standard setting. Each crystal was relaxed beforehand in r²SCAN+rVV10 in VASP. The learned potential PET-MAD ranked its faces and endings, and with D3 chose the arrangement, and but for magnetic metals and some other magnets set the film's thinning and inner displacements and each slab's far face, which DFT holds as they are. r²SCAN+rVV10 in our DFT code (PAW, 480 eV, dipole correction) relaxed up to 6 Å on each side of the interface, and the same atoms of each slab alone, for up to three pairs of endings. The values are those of the pair with the highest work of separation less the cost of its two cuts, which is the potential's less what the bare slabs gain in DFT. Band edges are those of the unstrained bulk crystals in HSE06, plus any spin–orbit shift from r²SCAN in VASP, lined up by the atoms' potentials in each slab's middle, and followed to the interface along any field there.", "check_against_measurements": {"summary": "The barriers were compared with published measurements on 249 pairs, whatever face was measured and with a pair's two barriers related by its measured gap, and were 0.45 eV off for electrons and 0.53 for holes (root mean square), with the largest misses on wide gaps. Their differences between two substrates under one metal beat predicting none, though for electrons only narrowly without the gaps of over 5 eV, but those between two metals on one substrate didn't: they were 0.44 eV off against 0.38, though 70% of those measured at 0.2 eV or more had the right sign. The works were compared with those of 62 pairs, mostly from liquid drops on ceramics or glass and then raised by 28% (the median by which the solid metals' calculated surface energies exceed their liquids' measured surface tensions), and were 0.76 J/m² too high on average, most of all on nitrides, SiC and diamond, and their differences were worse than predicting none (1.04 against 0.54 J/m²). The dipole is unchecked. Where two metals' barriers were calculated to differ by 0.65 eV or more, the measured difference was typically a third of that, so a ranking of metals is the calculation's, and may not hold in real contacts. The 25 electron barriers that were calculated at 0.6 eV or less, with 1.5 eV or more for holes, were 0.5 eV too low on average. About a fifth of the library was added after this comparison: most of its magnets, ordered alloys and semimetals, every crystal of over 24 atoms, and those with Pr, Nd or a noble gas. Eleven electron barriers with those metals, seven of them Cr's, were then 0.77 eV off, or 0.43 without Cr on BN, which was 2.2 eV too low. Three more were stopped unfinished.", "properties": {"electron barrier": {"bar": "missed, with an error in a change of substrate of 0.63 eV, against a bar of 0.40 and 1.31 for predicting no change", "least_change_taken_as_resolved": "0.65 eV"}, "hole barrier": {"bar": "missed, with an error in a change of substrate of 0.80 eV, against a bar of 0.40 and 1.71 for predicting no change", "least_change_taken_as_resolved": "0.8 eV"}}, "failed": {"a barrier's change between two metals on one substrate": "an error of 0.44 eV, against a bar of 0.40 and 0.38 for predicting no change", "work of separation": "an error in a change of 1.04 J/m², against a bar of 0.45 and 0.54 for predicting no change"}}, "known_limit": "Against measurements of liquid metals on crystals with a gap, this method's works of separation did worse than predicting no change. They are those of ideal, clean faces, and can be many times the measured ones, above all on diamond, SiC and nitrides. Our DFT code often warns that a k-mesh, which is shifted off Γ, lacks the crystal's symmetry. For 107 bulk crystals with that warning, the HSE06 gaps were within 0.1 eV of VASP's. Its effect on the slabs is untested.", "warnings": ["Nothing tests how far the two crystals would react in time, or whether this interface could be grown. Other faces, endings or oxygen contents can give very different values."], "caution": "Some of these results are doubtful; see the notes after them.", "substrate": {"formula": "CuInO2", "space_group": "R-3m", "lattice_lengths_A": [3.299, 3.299, 17.358], "face": "(11-20)", "cells_in_the_ending": 1, "outer_planes_before_relaxing": "CuInO₂, CuInO₂ at 1.6 Å", "on_the_relaxed_bare_face": "each element's outermost atom lies at a depth of 0.0 Å for O, 0.1 Å for In and 0.1 Å for Cu", "hse06_gap_eV": 1.69, "r2scan_rvv10_gap_without_spin_orbit_coupling_eV": 0.66, "spin_orbit_coupling_included": true, "bare_ionisation_energy_eV": 5.28, "bare_electron_affinity_eV": 3.59}, "film": {"formula": "YSi2", "space_group": "I4_1/amd", "lattice_lengths_A": [3.953, 3.953, 14.593], "face": "(001)", "cells_in_the_ending": 1, "outer_planes_before_relaxing": "Si, Y at 1.2 Å, Si at 2.4 Å", "on_the_relaxed_bare_face": "each element's outermost atom lies at a depth of 0.0 Å for Si and 1.1 Å for Y", "note": "The lattice lengths are the unstrained crystal's, and the bare levels the strained film's.", "bare_work_function_eV": 4.6}, "fit": "6 cells of YSi₂(001) on 3 of CuInO₂(11-20), with [1-10] along [1-100], in 99.2 Å² and 240 atoms; the film is strained by +3.5% and +2.2% in the plane and −4.4% along its normal", "values": {"electron_barrier_eV": 0.08, "hole_barrier_eV": 1.6, "work_of_separation_J_per_m2": 1.55, "shortest_distance_across_A": 1.67, "interface_dipole_eV": 0.93}, "standard_errors": {"electron_barrier_eV": 0.2, "hole_barrier_eV": 0.2, "interface_dipole_eV": 0.2}, "definitions": {"electron_barrier_eV": "The substrate's conduction edge less the Fermi level.", "hole_barrier_eV": "The Fermi level less the substrate's valence edge.", "work_of_separation_J_per_m2": "The energy to part the interface into two relaxed slabs, with the film still strained.", "shortest_distance_across_A": "The shortest distance between an atom of the substrate and one of the film.", "interface_dipole_eV": "How far joining raises the film's levels against the substrate's, from where a common vacuum level puts them.", "standard_errors": "Rough allowances for tied endings, a field in a slab, charge in r²SCAN's bands or a semimetal's gap on the k-mesh. They aren't statistical, and leave out the method's own error."}, "search": ["the learned potential PET-MAD, with D3's dispersion, relaxed 32 placings, and has a work of separation of 1.61 J/m² for this one", "CuInO₂ ends, before relaxing and in one cell of its face, in CuInO₂, CuInO₂ at 1.6 Å", "YSi₂ ends, before relaxing and in one cell of its face, in Si, Y at 1.2 Å, Si at 2.4 Å"], "other_endings": [], "bonding": "shortest distance across 1.67 Å (Si–O, the film's atom first); contacts within 1.17 times their covalent radii and 0.7 Å of both atoms' shortest: Si–O 3.0 per nm² at 1.67–1.77 Å, Y–O 3.0 per nm² at 2.25–2.37 Å, Si–Cu 1.0 per nm² at 2.26 Å, Si–In 3.0 per nm² at 2.65–2.76 Å, Y–In 2.0 per nm² at 3.08–3.27 Å", "structure": {"cell_A": [[5.715, 0.0, 0.0], [0.0, 17.358, 0.0], [0.0, 0.0, 50.4]], "symbols": "Cu In O O Cu In O O Cu In O O Cu In O O Cu In O O Cu In O O Cu In O O Cu In O O Cu In O O Cu In O O Cu In O O Cu In O O Cu In O O Cu In O O Cu In O O Cu In O O Cu In O O Cu In O O Cu In O O Cu In O O Cu In O O Cu In O O Cu In O O Cu In O O Cu In O O Cu In O O Cu In O O Cu In O O Cu In O O Cu In O O Cu In O O Cu In O O Cu In O O Cu In O O Cu In O O Cu In O O Cu In O O Cu In O O Cu In O O Cu In O O Cu In O O Cu In O O Si Y Si Si Y Si Si Y Si Si Y Si Si Y Si Si Y Si Si Y Si Si Y Si Si Y Si Si Y Si Si Y Si Si Y Si Si Y Si Si Y Si Si Y Si Si Y Si Si Y Si Si Y Si Si Y Si Si Y Si Si Y Si Si Y Si Si Y Si Si Y Si", "substrate_atoms": 168, "positions_from_the_learned_potential_A": [[2.86, 17.35, 7.53], [0.95, 2.88, 7.49], [4.94, 3.95, 7.4], [2.68, 1.81, 7.41], [5.71, 17.35, 9.14], [3.81, 2.89, 8.92], [1.94, 3.97, 9.06], [5.68, 1.8, 9.07], [2.86, 17.36, 10.64], [0.95, 2.89, 10.68], [4.76, 3.95, 10.64], [2.86, 1.83, 10.65], [5.71, 0.0, 12.29], [3.81, 2.89, 12.29], [1.9, 3.95, 12.29], [5.71, 1.83, 12.29], [2.86, 0.0, 13.94], [0.95, 2.89, 13.94], [4.76, 3.95, 13.94], [2.86, 1.83, 13.94], [5.71, 0.0, 15.59], [3.81, 2.89, 15.59], [1.9, 3.95, 15.59], [5.71, 1.83, 15.59], [2.86, 0.0, 17.24], [0.95, 2.89, 17.24], [4.76, 3.95, 17.24], [2.86, 1.83, 17.24], [5.71, 0.0, 18.89], [3.81, 2.89, 18.89], [1.9, 3.95, 18.89], [5.71, 1.83, 18.89], [2.86, 0.0, 20.54], [0.95, 2.89, 20.54], [4.76, 3.95, 20.54], [2.86, 1.83, 20.54], [5.71, 0.0, 22.19], [3.81, 2.89, 22.19], [1.9, 3.95, 22.19], [5.71, 1.83, 22.19], [2.86, 0.0, 23.84], [0.95, 2.89, 23.84], [4.76, 3.95, 23.84], [2.86, 1.83, 23.84], [5.65, 17.32, 25.51], [3.8, 2.89, 25.47], [1.93, 4.0, 25.42], [5.69, 1.8, 25.41], [2.91, 17.31, 27.15], [0.93, 2.92, 26.96], [4.72, 3.98, 27.12], [2.86, 1.82, 27.15], [5.61, 17.23, 28.09], [3.74, 2.97, 28.81], [1.8, 4.12, 28.43], [0.08, 1.68, 28.38], [4.76, 5.77, 7.53], [2.86, 8.67, 7.49], [1.13, 9.74, 7.4], [4.59, 7.6, 7.41], [1.9, 5.78, 9.14], [0.0, 8.67, 8.92], [3.85, 9.76, 9.06], [1.87, 7.59, 9.07], [4.77, 5.78, 10.64], [2.86, 8.68, 10.68], [0.95, 9.74, 10.64], [4.76, 7.61, 10.65], [1.9, 5.79, 12.29], [5.71, 8.68, 12.29], [3.81, 9.74, 12.29], [1.9, 7.62, 12.29], [4.76, 5.79, 13.94], [2.86, 8.68, 13.94], [0.95, 9.74, 13.94], [4.76, 7.62, 13.94], [1.9, 5.79, 15.59], [5.71, 8.68, 15.59], [3.81, 9.74, 15.59], [1.9, 7.62, 15.59], [4.76, 5.79, 17.24], [2.86, 8.68, 17.24], [0.95, 9.74, 17.24], [4.76, 7.62, 17.24], [1.9, 5.79, 18.89], [5.71, 8.68, 18.89], [3.81, 9.74, 18.89], [1.9, 7.62, 18.89], [4.76, 5.79, 20.54], [2.86, 8.68, 20.54], [0.95, 9.74, 20.54], [4.76, 7.62, 20.54], [1.9, 5.79, 22.19], [5.71, 8.68, 22.19], [3.81, 9.74, 22.19], [1.9, 7.62, 22.19], [4.76, 5.79, 23.84], [2.86, 8.68, 23.84], [0.95, 9.74, 23.84], [4.76, 7.62, 23.84], [1.96, 5.84, 25.54], [0.02, 8.67, 25.47], [3.83, 9.75, 25.5], [1.95, 7.65, 25.55], [4.71, 5.83, 27.1], [2.92, 8.8, 27.26], [1.0, 9.76, 27.07], [4.78, 7.67, 27.15], [1.87, 5.97, 28.17], [0.06, 8.79, 28.77], [3.84, 9.92, 28.89], [1.93, 7.67, 28.86], [0.95, 11.56, 7.53], [4.76, 14.45, 7.49], [3.03, 15.52, 7.4], [0.78, 13.38, 7.41], [3.81, 11.57, 9.14], [1.9, 14.46, 8.92], [0.04, 15.54, 9.06], [3.77, 13.38, 9.07], [0.96, 11.57, 10.64], [4.76, 14.46, 10.68], [2.86, 15.52, 10.64], [0.96, 13.4, 10.65], [3.81, 11.57, 12.29], [1.9, 14.46, 12.29], [0.0, 15.53, 12.29], [3.81, 13.4, 12.29], [0.95, 11.57, 13.94], [4.76, 14.46, 13.94], [2.86, 15.53, 13.94], [0.95, 13.4, 13.94], [3.81, 11.57, 15.59], [1.9, 14.46, 15.59], [0.0, 15.53, 15.59], [3.81, 13.4, 15.59], [0.95, 11.57, 17.24], [4.76, 14.46, 17.24], [2.86, 15.53, 17.24], [0.95, 13.4, 17.24], [3.81, 11.57, 18.89], [1.9, 14.46, 18.89], [0.0, 15.53, 18.89], [3.81, 13.4, 18.89], [0.95, 11.57, 20.54], [4.76, 14.46, 20.54], [2.86, 15.53, 20.54], [0.95, 13.4, 20.54], [3.81, 11.57, 22.19], [1.9, 14.46, 22.19], [0.0, 15.53, 22.19], [3.81, 13.4, 22.19], [0.95, 11.57, 23.84], [4.76, 14.46, 23.84], [2.86, 15.53, 23.84], [0.95, 13.4, 23.84], [3.78, 11.56, 25.44], [1.89, 14.49, 25.48], [5.67, 15.5, 25.53], [3.78, 13.39, 25.49], [1.06, 11.59, 27.12], [4.7, 14.34, 27.19], [2.83, 15.45, 27.2], [0.95, 13.41, 27.09], [2.86, 11.72, 29.15], [1.76, 14.39, 28.85], [5.52, 15.53, 28.76], [4.36, 12.98, 28.9], [0.55, 5.83, 43.0], [0.56, 8.72, 41.93], [0.57, 5.83, 40.73], [1.99, 7.29, 39.55], [4.85, 7.28, 38.38], [1.99, 7.28, 37.26], [0.56, 8.73, 36.11], [0.53, 5.83, 34.99], [0.47, 8.69, 33.77], [4.7, 7.28, 32.66], [1.74, 7.03, 31.1], [4.57, 6.93, 30.4], [0.55, 0.04, 43.0], [0.56, 2.94, 41.93], [0.57, 0.05, 40.73], [1.99, 1.5, 39.55], [4.85, 1.5, 38.38], [1.99, 1.49, 37.26], [0.56, 2.94, 36.11], [0.62, 0.06, 35.01], [0.58, 2.94, 33.85], [5.04, 1.45, 32.57], [2.24, 1.54, 31.75], [5.68, 1.72, 30.09], [3.41, 2.94, 43.0], [3.42, 5.83, 41.93], [3.43, 2.94, 40.73], [4.85, 4.39, 39.55], [1.99, 4.39, 38.38], [4.85, 4.38, 37.26], [3.42, 5.83, 36.11], [3.44, 2.94, 35.0], [3.32, 5.82, 33.83], [1.93, 4.38, 32.62], [4.75, 4.32, 31.65], [1.62, 4.15, 30.18], [0.55, 11.61, 43.0], [0.56, 14.51, 41.93], [0.57, 11.62, 40.73], [1.99, 13.07, 39.55], [4.85, 13.07, 38.38], [1.99, 13.06, 37.26], [0.56, 14.51, 36.11], [0.53, 11.63, 34.94], [0.51, 14.64, 33.77], [4.85, 13.05, 32.61], [2.11, 13.26, 31.73], [5.28, 12.79, 30.29], [3.41, 14.51, 43.0], [3.42, 0.04, 41.93], [3.43, 14.51, 40.73], [4.85, 15.97, 39.55], [1.99, 15.96, 38.38], [4.85, 15.96, 37.26], [3.42, 0.05, 36.11], [3.43, 14.48, 34.99], [3.63, 0.06, 33.85], [2.17, 15.99, 32.77], [5.43, 16.12, 30.93], [2.62, 16.27, 30.53], [3.41, 8.72, 43.0], [3.42, 11.62, 41.93], [3.43, 8.73, 40.73], [4.85, 10.18, 39.55], [1.99, 10.18, 38.38], [4.85, 10.17, 37.26], [3.42, 11.62, 36.11], [3.37, 8.73, 34.98], [3.36, 11.49, 33.73], [1.68, 10.17, 32.44], [4.22, 9.9, 31.1], [1.08, 10.92, 30.25]], "relaxed_positions_A": [[2.86, 17.35, 7.53], [0.95, 2.88, 7.49], [4.94, 3.95, 7.4], [2.68, 1.81, 7.41], [5.71, 17.35, 9.14], [3.81, 2.89, 8.92], [1.94, 3.97, 9.06], [5.68, 1.8, 9.07], [2.86, 17.36, 10.64], [0.95, 2.89, 10.68], [4.76, 3.95, 10.64], [2.86, 1.83, 10.65], [5.71, 0.0, 12.29], [3.81, 2.89, 12.29], [1.9, 3.95, 12.29], [5.71, 1.83, 12.29], [2.86, 0.0, 13.94], [0.95, 2.89, 13.94], [4.76, 3.95, 13.94], [2.86, 1.83, 13.94], [5.71, 0.0, 15.59], [3.81, 2.89, 15.59], [1.9, 3.95, 15.59], [5.71, 1.83, 15.59], [2.86, 0.0, 17.24], [0.95, 2.89, 17.24], [4.76, 3.95, 17.24], [2.86, 1.83, 17.24], [5.71, 0.0, 18.89], [3.81, 2.89, 18.89], [1.9, 3.95, 18.89], [5.71, 1.83, 18.89], [2.86, 0.0, 20.54], [0.95, 2.89, 20.54], [4.76, 3.95, 20.54], [2.86, 1.83, 20.54], [5.71, 0.0, 22.19], [3.81, 2.89, 22.19], [1.9, 3.95, 22.19], [5.71, 1.83, 22.19], [2.86, 0.0, 23.84], [0.95, 2.89, 23.84], [4.76, 3.95, 23.84], [2.86, 1.83, 23.84], [5.67, 17.33, 25.52], [3.8, 2.89, 25.47], [1.93, 3.99, 25.41], [5.69, 1.8, 25.43], [2.87, 17.31, 27.22], [0.94, 2.91, 26.97], [4.75, 3.99, 27.09], [2.86, 1.82, 27.18], [5.69, 17.25, 28.29], [3.76, 3.0, 28.78], [1.87, 4.2, 28.35], [0.04, 1.73, 28.48], [4.76, 5.77, 7.53], [2.86, 8.67, 7.49], [1.13, 9.74, 7.4], [4.59, 7.6, 7.41], [1.9, 5.78, 9.14], [0.0, 8.67, 8.92], [3.85, 9.76, 9.06], [1.87, 7.59, 9.07], [4.77, 5.78, 10.64], [2.86, 8.68, 10.68], [0.95, 9.74, 10.64], [4.76, 7.61, 10.65], [1.9, 5.79, 12.29], [5.71, 8.68, 12.29], [3.81, 9.74, 12.29], [1.9, 7.62, 12.29], [4.76, 5.79, 13.94], [2.86, 8.68, 13.94], [0.95, 9.74, 13.94], [4.76, 7.62, 13.94], [1.9, 5.79, 15.59], [5.71, 8.68, 15.59], [3.81, 9.74, 15.59], [1.9, 7.62, 15.59], [4.76, 5.79, 17.24], [2.86, 8.68, 17.24], [0.95, 9.74, 17.24], [4.76, 7.62, 17.24], [1.9, 5.79, 18.89], [5.71, 8.68, 18.89], [3.81, 9.74, 18.89], [1.9, 7.62, 18.89], [4.76, 5.79, 20.54], [2.86, 8.68, 20.54], [0.95, 9.74, 20.54], [4.76, 7.62, 20.54], [1.9, 5.79, 22.19], [5.71, 8.68, 22.19], [3.81, 9.74, 22.19], [1.9, 7.62, 22.19], [4.76, 5.79, 23.84], [2.86, 8.68, 23.84], [0.95, 9.74, 23.84], [4.76, 7.62, 23.84], [1.95, 5.83, 25.51], [0.02, 8.67, 25.47], [3.83, 9.75, 25.49], [1.95, 7.65, 25.54], [4.76, 5.84, 27.1], [2.93, 8.8, 27.25], [1.01, 9.78, 27.05], [4.79, 7.68, 27.15], [1.84, 6.04, 28.2], [0.07, 8.83, 28.76], [3.85, 9.91, 28.87], [1.91, 7.73, 28.86], [0.95, 11.56, 7.53], [4.76, 14.45, 7.49], [3.03, 15.52, 7.4], [0.78, 13.38, 7.41], [3.81, 11.57, 9.14], [1.9, 14.46, 8.92], [0.04, 15.54, 9.06], [3.77, 13.38, 9.07], [0.96, 11.57, 10.64], [4.76, 14.46, 10.68], [2.86, 15.52, 10.64], [0.96, 13.4, 10.65], [3.81, 11.57, 12.29], [1.9, 14.46, 12.29], [0.0, 15.53, 12.29], [3.81, 13.4, 12.29], [0.95, 11.57, 13.94], [4.76, 14.46, 13.94], [2.86, 15.53, 13.94], [0.95, 13.4, 13.94], [3.81, 11.57, 15.59], [1.9, 14.46, 15.59], [0.0, 15.53, 15.59], [3.81, 13.4, 15.59], [0.95, 11.57, 17.24], [4.76, 14.46, 17.24], [2.86, 15.53, 17.24], [0.95, 13.4, 17.24], [3.81, 11.57, 18.89], [1.9, 14.46, 18.89], [0.0, 15.53, 18.89], [3.81, 13.4, 18.89], [0.95, 11.57, 20.54], [4.76, 14.46, 20.54], [2.86, 15.53, 20.54], [0.95, 13.4, 20.54], [3.81, 11.57, 22.19], [1.9, 14.46, 22.19], [0.0, 15.53, 22.19], [3.81, 13.4, 22.19], [0.95, 11.57, 23.84], [4.76, 14.46, 23.84], [2.86, 15.53, 23.84], [0.95, 13.4, 23.84], [3.78, 11.57, 25.44], [1.89, 14.5, 25.49], [5.67, 15.51, 25.53], [3.78, 13.4, 25.5], [1.06, 11.6, 27.05], [4.7, 14.37, 27.2], [2.82, 15.46, 27.22], [0.94, 13.41, 27.07], [2.87, 11.7, 29.11], [1.75, 14.35, 28.87], [5.53, 15.52, 28.8], [4.38, 12.99, 28.9], [0.51, 5.79, 42.97], [0.52, 8.68, 41.9], [0.53, 5.79, 40.69], [1.95, 7.25, 39.51], [4.8, 7.24, 38.34], [1.94, 7.24, 37.22], [0.51, 8.69, 36.07], [0.49, 5.76, 34.98], [0.47, 8.6, 33.76], [4.66, 7.25, 32.63], [1.78, 7.02, 31.12], [4.62, 6.93, 30.37], [0.51, 0.0, 42.97], [0.52, 2.9, 41.9], [0.53, 0.01, 40.69], [1.95, 1.46, 39.51], [4.8, 1.46, 38.34], [1.94, 1.45, 37.22], [0.51, 2.9, 36.07], [0.6, 0.02, 34.98], [0.46, 2.84, 33.79], [5.05, 1.38, 32.23], [2.22, 1.49, 31.83], [6.03, 2.21, 30.09], [3.37, 2.9, 42.97], [3.37, 5.79, 41.9], [3.38, 2.9, 40.69], [4.8, 4.35, 39.51], [1.94, 4.35, 38.34], [4.8, 4.35, 37.22], [3.37, 5.79, 36.07], [3.36, 2.91, 35.0], [3.27, 5.78, 33.79], [1.88, 4.32, 32.62], [4.71, 4.32, 31.62], [1.66, 4.23, 30.11], [0.51, 11.58, 42.97], [0.52, 14.47, 41.9], [0.53, 11.58, 40.69], [1.95, 13.03, 39.51], [4.8, 13.03, 38.34], [1.94, 13.02, 37.22], [0.51, 14.47, 36.07], [0.5, 11.6, 34.92], [0.56, 14.63, 33.75], [4.85, 13.07, 32.61], [2.08, 13.21, 31.71], [5.21, 12.71, 30.32], [3.37, 14.47, 42.97], [3.37, 0.01, 41.9], [3.38, 14.47, 40.69], [4.8, 15.93, 39.51], [1.94, 15.92, 38.34], [4.8, 15.92, 37.22], [3.37, 0.01, 36.07], [3.42, 14.44, 34.97], [3.67, 0.06, 33.82], [2.22, 15.97, 32.73], [5.31, 15.97, 31.03], [2.52, 16.31, 30.48], [3.37, 8.68, 42.97], [3.37, 11.58, 41.9], [3.38, 8.69, 40.69], [4.8, 10.14, 39.51], [1.94, 10.14, 38.34], [4.8, 10.13, 37.22], [3.37, 11.58, 36.07], [3.34, 8.68, 34.93], [3.35, 11.46, 33.7], [1.66, 10.14, 32.47], [4.2, 9.88, 31.09], [1.1, 10.89, 30.26]], "largest_force_eV_per_A": 0.077}, "notes_on_the_results": {"warnings": ["The Fermi level has reached r²SCAN's own conduction band, whose carriers hold it back, so the barriers are less sure. The edges are read just behind the relaxed atoms.", "The joined cell has rearranged, moving an atom of Si in YSi₂ by 1.4 Å, and another search could end elsewhere."]}, "run_times": ["structure search with the learned potential PET-MAD and D3 (240 atoms): 756 s on 16 vCPUs (AMD EPYC).", "r²SCAN+rVV10 potentials and edges of a bulk crystal in our DFT code (4 atoms): 5 s on 16 vCPUs (AMD EPYC).", "HSE06 band edges of a bulk crystal in our DFT code (4 atoms): 9 s on 16 vCPUs (AMD EPYC).", "r²SCAN+rVV10 relaxation of a slab in our DFT code, 3 runs (72 to 240 atoms): 48 to 1,596 s each on 16 vCPUs (AMD EPYC).", "r²SCAN+rVV10 single point of a slab in our DFT code (240 atoms): 361 s on 60 vCPUs (Intel Xeon).", "r²SCAN+rVV10 single point of a slab in our DFT code, 2 runs (72 to 168 atoms): 39 to 341 s each on 16 vCPUs (Intel Xeon)."]}